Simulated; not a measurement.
{"step": "Zr(C2H5)F3* → ZrF3* + C2H5*", "face": "D0₂₃-ZrAl₃(110)", "method": "r²SCAN+rVV10 single points in two plane-wave PAW programs, our DFT code and VASP 6.6.1 (at 600 eV, mostly on its GW or hard potentials, with real-space projectors and from a rough start in RPBE), on a saddle and the minima on its two sides, as rev-vdW-DF2 made them from a learned potential's path. They share the slab of 84 atoms, the k-mesh and the smearing. Both values are without spin, so that they can be compared. rev-vdW-DF2 found no moment at the saddle, though r²SCAN may have a lower, magnetic state. The minima needn't be the lowest states of the reactants and products, and a star marks what is adsorbed. This tests the programs, and says nothing of the functional's own error.", "bonded": {"before": "Zr to 4 Al and 1 Zr; C to 1 Al; F to 1 Al (×3)", "top": "Zr to 4 Al and 1 Zr; C to 2 Al; F to 1 Al (×2)", "after": "Zr to 4 Al and 1 Zr; C to 1 Al; F to 1 Al (×3)"}, "top_above_the_minimum_before_it_eV": {"our DFT code": 1.012, "VASP": 1.018, "difference": "0.006 eV, 0.6% of their mean size"}, "top_above_the_minimum_after_it_eV": {"our DFT code": 0.361, "VASP": 0.363, "difference": "0.002 eV, 0.6% of their mean size"}, "run_times": ["r²SCAN+rVV10 single point on a slab in our DFT code, with a search for lower electronic states, 3 runs (95 atoms): 111 to 294 s each on 16 vCPUs (AMD EPYC, Intel Xeon)."]}